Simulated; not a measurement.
{"property": "segregation of a dopant, solute or vacancy to a planar fault", "host": "Si", "host_structure": "diamond-cubic", "fault": "extrinsic stacking fault on (1 1 1)", "guest": "Sc on a site of Si, at a charge of −1", "series": ["Guests on sites of Si at the extrinsic stacking fault on (1 1 1) in diamond-cubic Si"], "definition": "A segregation energy is that of the cell with the guest at a site, less that with it at the reference, 14.5 Å from the fault's middle. A negative one means that the fault binds the guest. The cell has a uniform background of opposite charge, and no free carriers. The record is for this charge alone, which needn't be the stable one.", "method": "r²SCAN in VASP 6.6.1, with plane waves and PAW, in a fixed periodic cell of 240 sites, in which the faults lie 31 Å apart and the guest 13.3 Å from its images. The learned potential PET-MAD, which knows no charge, relaxed 24 starts, with the guest or its neighbours pushed off each site. r²SCAN relaxed every atom, from each ideal site and from a form off it, and from six pushes of the guest or a neighbour, shaken and without symmetry. It took the PAW files Si and Sc_sv, and our own optimiser moved the atoms. Any Bader charges are critic2's, on VASP's grid, and any moments are within the PAW spheres. The plane waves had a cutoff of 350 eV, with Gaussian smearing of 0.01 eV, and energies are taken to zero width. The k-mesh was 2×2×1, shifted off Γ. Each final structure was run with and without spin, unless it had closed shells and a gap of over 0.4 eV, and the lower state kept. HSE06 and PBEsol repeated the main sites as single points on r²SCAN's structures, at 350 and 350 eV. The structures were scaled by 0.999 for PBEsol, which brings the pure host to that functional's own volume. HSE06 began from r²SCAN's spin, at the one k-point (¼, ¼, ¼) and with a coarser grid for the orbitals, and its energies add r²SCAN's change from those to its own mesh and grid. There is no spin–orbit coupling, and no vibration or temperature. Neighbours are listed out to 2.87 Å, or to 1.22 times the nearest one's distance if that is more. The clean fault's and the perfect crystal's values are from smaller cells, with their own meshes and cutoffs. VASP's warning BRMIX is harmless where it comes from starting a charged cell with neutral atoms' densities.", "known_errors": "No segregation energy has been checked against a measurement. Wider or longer cells moved ten guests' energies by 0.003 eV (3%) on average, and at most by 0.019. A search with about three times the starts, and harder shakes, changed one of 32 cases drawn at random by over 0.01 eV: an interstitial H, by 0.08. None of those guests had a lone pair. Any checks and tests that are quoted were made in another program, our DFT code, on like cells. On 33 cases in semiconductors, the two programs' segregation energies differed on average by 0.005 eV (2%) in r²SCAN and 0.004 (2%) in HSE06, and at most by 0.04 of 1.5 eV.", "doubts": ["Some of these results are doubtful; see the notes after them."], "sites": [{"height_ang": -1.18, "r2SCAN": {"without_the_guest": {"stacking": "cubic", "neighbours_ang": "4 Si at 2.355"}, "neighbours_ang": "3 Si at 2.551, 1 Si at 2.897, 1 Si at 2.930", "move_off_the_site_ang": 0.92, "bader_charge_e": 1.4, "gap_on_a_mesh_that_misses_the_band_edges_eV": 0.59}}, {"height_ang": -1.96, "segregation_energy_eV": {"r2SCAN": -0.017, "HSE06": -0.026, "PBEsol": 0.001}, "r2SCAN": {"without_the_guest": {"stacking": "hexagonal", "neighbours_ang": "3 Si at 2.356, 1 Si at 2.374"}, "neighbours_ang": "4 Si at 2.596", "move_off_the_site_ang": 0.05, "bader_charge_e": 1.5, "gap_on_a_mesh_that_misses_the_band_edges_eV": 0.65}}, {"height_ang": -4.34, "segregation_energy_eV": {"r2SCAN": -0.034}, "r2SCAN": {"without_the_guest": {"stacking": "hexagonal", "neighbours_ang": "3 Si at 2.357, 1 Si at 2.374"}, "neighbours_ang": "4 Si at 2.596", "move_off_the_site_ang": 0.04, "bader_charge_e": 1.5, "gap_on_a_mesh_that_misses_the_band_edges_eV": 0.68}}, {"height_ang": -5.13, "r2SCAN": {"without_the_guest": {"stacking": "cubic", "neighbours_ang": "4 Si at 2.356"}, "neighbours_ang": "3 Si at 2.552, 1 Si at 2.885, 1 Si at 2.946", "move_off_the_site_ang": 0.9, "bader_charge_e": 1.4, "gap_on_a_mesh_that_misses_the_band_edges_eV": 0.6}}, {"height_ang": -13.76, "segregation_energy_eV": {"r2SCAN": 0.001}, "r2SCAN": {"without_the_guest": {"stacking": "cubic", "neighbours_ang": "4 Si at 2.355"}, "neighbours_ang": "4 Si at 2.595", "move_off_the_site_ang": 0.03, "bader_charge_e": 1.5, "gap_on_a_mesh_that_misses_the_band_edges_eV": 0.73}}, {"height_ang": 14.54, "role": "the reference", "stands_at_eV": 0.0, "r2SCAN": {"without_the_guest": {"stacking": "cubic", "neighbours_ang": "4 Si at 2.355"}, "neighbours_ang": "4 Si at 2.595", "move_off_the_site_ang": 0.03, "bader_charge_e": 1.5, "gap_on_a_mesh_that_misses_the_band_edges_eV": 0.73}}], "clean_fault_r2SCAN": {"energy_mJ_per_m2": 42.3, "expansion_along_the_normal_ang": 0.036, "volume_for_each_site_ang3": 20.15}, "perfect_crystal_r2SCAN": {"space_group": "Fd-3m (227)", "unstrained_cell_to_which_the_indices_refer": {"a_ang": 5.44, "b_ang": 5.44, "c_ang": 5.44, "alpha": 90.0, "beta": 90.0, "gamma": 90.0}, "bulk_modulus_at_fixed_shape_and_sites_GPa": 98, "unstrained_gap_on_its_own_denser_mesh_eV": 0.78}, "structures_r2SCAN": {"about": "The atoms are those nearest the guest, in Å from it, with z along the fault's normal.", "cell_ang": [[11.54, -6.663, 0.0], [0.0, 13.325, 0.0], [0.0, 0.0, 31.444]], "at_a_height_of_-1.18_ang": ["Sc 0.000 0.000 0.000", "Si 2.204 -1.272 0.160", "Si -2.205 -1.272 0.161", "Si 0.000 2.546 0.161", "Si 0.000 0.001 2.897", "Si -0.001 0.000 -2.930", "Si 1.986 -1.147 -2.184", "Si -1.987 -1.146 -2.184", "Si -0.001 2.295 -2.184", "Si 3.951 0.007 0.934", "Si 1.980 3.419 0.934", "Si -1.971 -3.424 0.934", "Si 1.970 -3.425 0.934", "Si -3.952 0.006 0.934", "Si -1.981 3.419 0.934"], "at_the_reference": ["Sc 0.000 0.000 0.000", "Si 2.108 1.217 -0.897", "Si 0.000 -2.434 -0.897", "Si -2.108 1.217 -0.897", "Si 0.000 0.000 2.598", "Si -1.946 -1.124 3.170", "Si 1.947 -1.124 3.171", "Si 0.000 2.247 3.171", "Si 1.955 3.366 -0.035", "Si 3.892 0.010 -0.035", "Si -1.938 -3.377 -0.035", "Si 1.938 -3.377 -0.035", "Si -3.893 0.010 -0.035", "Si -1.956 3.366 -0.035", "Si 1.957 1.130 -3.211", "Si 0.000 -2.261 -3.211", "Si -1.958 1.130 -3.211"]}, "notes_on_the_results": {"doubts": ["The lowest form found isn't the same at every site, so a lower one may have been missed at some.", "Every method takes the structures that r²SCAN prefers. At one or more sites, HSE06 probably prefers another form, so from its own lowest structures its energies would differ."]}, "run_times": ["r²SCAN relaxation of the perfect crystal, in VASP (2 atoms): 40 s on 16 vCPUs (AMD EPYC).", "r²SCAN relaxation of a fault, with single points of it and of the perfect crystal, in VASP (20 atoms): 206 s on 32 vCPUs (AMD EPYC).", "a search of a guest's sites and forms on the learned potential PET-MAD (240 atoms): 127 s on 16 vCPUs (AMD EPYC).", "r²SCAN runs of the wide cell without a guest, in VASP, 2 runs (240 atoms): 631 to 2,368 s each on 32 vCPUs (AMD EPYC).", "r²SCAN relaxation and single point of a guest at one site, in VASP, 48 runs (240 atoms): 2,344 to 6,491 s each on 32 vCPUs (AMD EPYC, Intel Xeon).", "HSE06 single points on r²SCAN's structures, in VASP, 3 runs (240 atoms): 1,729 to 2,016 s each on 32 vCPUs (AMD EPYC).", "PBEsol search for the perfect crystal's volume, in VASP (2 atoms): 10 s on 16 vCPUs (Intel Xeon).", "PBEsol single points on r²SCAN's structures, in VASP, 3 runs (240 atoms): 244 to 1,965 s each on 32 vCPUs (AMD EPYC, Intel Xeon)."]}